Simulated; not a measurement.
{"series": "Whole layers on Au(100)", "what_changes": "the metal", "about": "These values are gathered from the members' own records, and the series may have further members that aren't given here. A pair of members is compared in the methods that have both. The methods disagree on it if two put it in opposite orders, each by more than any stated margin, and it's otherwise too close to tell if one is within that margin. Signs are counted likewise. A percentage is null where the mean size is within the margin. Agreement between methods doesn't show that they're right.", "quantities": [{"quantity": "layer 1's energy per atom over the bulk metal, in eV", "methods_and_checks": ["Slab DFT in our DFT code, on pseudomorphic layers in the face's smallest cell, whose stacking r²SCAN+rVV10 chose and each method relaxed (VASP's values are single points). A negative first layer wets. This method missed our own mark against measurements. In r²SCAN+rVV10 the first layer's sign gave the observed growth in 29 of 35 pairs, and wrongly said 'wets' in 1 and 'does not wet' in 5, while guessing that metals alone are wetted gets 29. Most of the latter misses are cobalt's. Real growth needn't be in equilibrium, and no nitride or carbide was among those pairs. On twelve of their own faces, metals' layers, which should be zero, were within 0.04 eV of it (about 1% of their cohesive energies). The smallest cell can hold a layer that isn't stable. "], "members": [{"member": "Ag", "r²SCAN+rVV10": -0.1, "PBEsol": -0.08, "rev-vdW-DF2": -0.08, "RPBE": -0.06}, {"member": "Al", "r²SCAN+rVV10": -0.23, "PBEsol": -0.28, "rev-vdW-DF2": -0.29, "RPBE": -0.1}, {"member": "Co", "r²SCAN+rVV10": 0.93, "PBEsol": 1.4, "rev-vdW-DF2": 1.34, "RPBE": 1.23}, {"member": "Cu", "r²SCAN+rVV10": 0.33, "PBEsol": 0.31, "rev-vdW-DF2": 0.28, "RPBE": 0.3}, {"member": "Fe", "r²SCAN+rVV10": 0.95, "PBEsol": 1.19, "rev-vdW-DF2": 1.14, "RPBE": 1.08}, {"member": "Ir", "r²SCAN+rVV10": 2.02, "PBEsol": 2.05, "rev-vdW-DF2": 2.0, "RPBE": 2.0}, {"member": "Mo", "r²SCAN+rVV10": 1.86, "PBEsol": 1.76, "rev-vdW-DF2": 1.81, "RPBE": 1.94}, {"member": "Nb", "note": "Its own record lists doubts.", "r²SCAN+rVV10": 0.81, "PBEsol": 0.81, "rev-vdW-DF2": 0.87, "RPBE": 1.0}, {"member": "Ni", "note": "Its own record lists doubts.", "r²SCAN+rVV10": 0.94, "PBEsol": 1.01, "rev-vdW-DF2": 0.95, "RPBE": 0.95}, {"member": "Os", "r²SCAN+rVV10": 2.88, "PBEsol": 2.94, "rev-vdW-DF2": 2.92, "RPBE": 2.95}, {"member": "Pd", "note": "Its own record lists doubts.", "r²SCAN+rVV10": 0.26, "PBEsol": 0.29, "rev-vdW-DF2": 0.28, "RPBE": 0.24}, {"member": "Pt", "note": "Its own record lists doubts.", "r²SCAN+rVV10": 0.74, "PBEsol": 0.75, "rev-vdW-DF2": 0.72, "RPBE": 0.71}, {"member": "Re", "r²SCAN+rVV10": 2.72, "PBEsol": 2.66, "rev-vdW-DF2": 2.69, "RPBE": 2.82}, {"member": "Rh", "r²SCAN+rVV10": 1.2, "PBEsol": 1.32, "rev-vdW-DF2": 1.27, "RPBE": 1.21}, {"member": "Ru", "r²SCAN+rVV10": 1.78, "PBEsol": 2.12, "rev-vdW-DF2": 2.06, "RPBE": 1.95}, {"member": "Ta", "note": "Its own record lists doubts.", "r²SCAN+rVV10": 1.14, "PBEsol": 1.07, "rev-vdW-DF2": 1.13, "RPBE": 1.27}, {"member": "Ti", "r²SCAN+rVV10": 0.0, "PBEsol": 0.19, "rev-vdW-DF2": 0.23, "RPBE": 0.3}, {"member": "V", "note": "Its own record lists doubts.", "r²SCAN+rVV10": 0.66, "PBEsol": 1.22, "rev-vdW-DF2": 1.18, "RPBE": 1.07}, {"member": "W", "note": "Its own record lists doubts.", "r²SCAN+rVV10": 2.41, "PBEsol": 2.21, "rev-vdW-DF2": 2.27, "RPBE": 2.45}, {"member": "Zn", "r²SCAN+rVV10": -0.14, "PBEsol": -0.16, "rev-vdW-DF2": -0.17, "RPBE": -0.09}], "agreement": {"margin": 0.04, "PBEsol against r²SCAN+rVV10": {"on_each_member's_sign": {"agree": 19, "disagree": 0, "too_close_to_tell": 1}, "on_each_pair's_order": {"agree": 175, "disagree": 9, "too_close_to_tell": 6}, "mean_difference": 0.081, "mean_absolute_difference_as_percent_of_the_mean_size": 12.0, "mean_absolute_difference_in_changes_between_members_as_percent_of_their_mean_size": 18.7}, "rev-vdW-DF2 against r²SCAN+rVV10": {"on_each_member's_sign": {"agree": 19, "disagree": 0, "too_close_to_tell": 1}, "on_each_pair's_order": {"agree": 175, "disagree": 8, "too_close_to_tell": 7}, "mean_difference": 0.072, "mean_absolute_difference_as_percent_of_the_mean_size": 10.2, "mean_absolute_difference_in_changes_between_members_as_percent_of_their_mean_size": 16.0}, "RPBE against r²SCAN+rVV10": {"on_each_member's_sign": {"agree": 19, "disagree": 0, "too_close_to_tell": 1}, "on_each_pair's_order": {"agree": 173, "disagree": 6, "too_close_to_tell": 11}, "mean_difference": 0.103, "mean_absolute_difference_as_percent_of_the_mean_size": 10.2, "mean_absolute_difference_in_changes_between_members_as_percent_of_their_mean_size": 12.3}}}, {"quantity": "layer 2's energy per atom over the bulk metal, in eV", "methods_and_checks": ["Slab DFT in our DFT code, on pseudomorphic layers in the face's smallest cell, whose stacking r²SCAN+rVV10 chose and each method relaxed (VASP's values are single points). A negative first layer wets. This method missed our own mark against measurements. In r²SCAN+rVV10 the first layer's sign gave the observed growth in 29 of 35 pairs, and wrongly said 'wets' in 1 and 'does not wet' in 5, while guessing that metals alone are wetted gets 29. Most of the latter misses are cobalt's. Real growth needn't be in equilibrium, and no nitride or carbide was among those pairs. On twelve of their own faces, metals' layers, which should be zero, were within 0.04 eV of it (about 1% of their cohesive energies). The smallest cell can hold a layer that isn't stable. "], "members": [{"member": "Ag", "r²SCAN+rVV10": -0.04, "PBEsol": -0.03, "rev-vdW-DF2": -0.03, "RPBE": -0.03}, {"member": "Al", "r²SCAN+rVV10": -0.18, "PBEsol": -0.16, "rev-vdW-DF2": -0.14, "RPBE": -0.12}, {"member": "Co", "r²SCAN+rVV10": -0.05, "PBEsol": -0.19, "rev-vdW-DF2": -0.19, "RPBE": -0.15}, {"member": "Cu", "r²SCAN+rVV10": 0.07, "PBEsol": 0.08, "rev-vdW-DF2": 0.06, "RPBE": 0.06}, {"member": "Fe", "r²SCAN+rVV10": -0.1, "PBEsol": -0.06, "rev-vdW-DF2": -0.08, "RPBE": -0.12}, {"member": "Ir", "r²SCAN+rVV10": -0.32, "PBEsol": -0.41, "rev-vdW-DF2": -0.37, "RPBE": -0.34}, {"member": "Mo", "r²SCAN+rVV10": -0.13, "PBEsol": -0.11, "rev-vdW-DF2": -0.19, "RPBE": -0.31}, {"member": "Nb", "note": "Its own record lists doubts.", "r²SCAN+rVV10": -0.31, "PBEsol": -0.27, "rev-vdW-DF2": -0.27, "RPBE": -0.28}, {"member": "Ni", "note": "Its own record lists doubts.", "r²SCAN+rVV10": 0.06, "PBEsol": 0.01, "rev-vdW-DF2": -0.01, "RPBE": -0.02}, {"member": "Os", "r²SCAN+rVV10": -0.61, "PBEsol": -0.78, "rev-vdW-DF2": -0.76, "RPBE": -0.73}, {"member": "Pd", "note": "Its own record lists doubts.", "r²SCAN+rVV10": 0.06, "PBEsol": 0.05, "rev-vdW-DF2": 0.05, "RPBE": 0.05}, {"member": "Pt", "note": "Its own record lists doubts.", "r²SCAN+rVV10": 0.02, "PBEsol": 0.02, "rev-vdW-DF2": 0.03, "RPBE": 0.02}, {"member": "Re", "r²SCAN+rVV10": -0.83, "PBEsol": -0.83, "rev-vdW-DF2": -0.91, "RPBE": -1.03}, {"member": "Rh", "r²SCAN+rVV10": -0.13, "PBEsol": -0.13, "rev-vdW-DF2": -0.11, "RPBE": -0.09}, {"member": "Ru", "r²SCAN+rVV10": -0.18, "PBEsol": -0.41, "rev-vdW-DF2": -0.38, "RPBE": -0.31}, {"member": "Ta", "note": "Its own record lists doubts.", "r²SCAN+rVV10": -0.41, "PBEsol": -0.39, "rev-vdW-DF2": -0.4, "RPBE": -0.42}, {"member": "Ti", "r²SCAN+rVV10": -0.43, "PBEsol": -0.56, "rev-vdW-DF2": -0.56, "RPBE": -0.51}, {"member": "V", "note": "Its own record lists doubts.", "r²SCAN+rVV10": 0.11, "PBEsol": -0.34, "rev-vdW-DF2": -0.3, "RPBE": -0.09}, {"member": "W", "note": "Its own record lists doubts.", "r²SCAN+rVV10": 0.07, "PBEsol": 0.07, "rev-vdW-DF2": -0.03, "RPBE": -0.13}, {"member": "Zn", "r²SCAN+rVV10": -0.05, "PBEsol": -0.05, "rev-vdW-DF2": -0.04, "RPBE": -0.04}], "agreement": {"margin": 0.04, "PBEsol against r²SCAN+rVV10": {"on_each_member's_sign": {"agree": 16, "disagree": 1, "too_close_to_tell": 3}, "on_each_pair's_order": {"agree": 148, "disagree": 15, "too_close_to_tell": 27}, "mean_difference": -0.0555, "mean_absolute_difference_as_percent_of_the_mean_size": 34.4, "mean_absolute_difference_in_changes_between_members_as_percent_of_their_mean_size": 42.0}, "rev-vdW-DF2 against r²SCAN+rVV10": {"on_each_member's_sign": {"agree": 14, "disagree": 1, "too_close_to_tell": 5}, "on_each_pair's_order": {"agree": 143, "disagree": 16, "too_close_to_tell": 31}, "mean_difference": -0.0625, "mean_absolute_difference_as_percent_of_the_mean_size": 37.7, "mean_absolute_difference_in_changes_between_members_as_percent_of_their_mean_size": 40.3}, "RPBE against r²SCAN+rVV10": {"on_each_member's_sign": {"agree": 14, "disagree": 2, "too_close_to_tell": 4}, "on_each_pair's_order": {"agree": 142, "disagree": 10, "too_close_to_tell": 38}, "mean_difference": -0.0605, "mean_absolute_difference_as_percent_of_the_mean_size": 36.3, "mean_absolute_difference_in_changes_between_members_as_percent_of_their_mean_size": 36.0}}}, {"quantity": "the first layer buried under the substrate's top one, over lying on it, in eV per atom", "methods_and_checks": ["Slab DFT in our DFT code, on pseudomorphic layers in the face's smallest cell, whose stacking r²SCAN+rVV10 chose and each method relaxed (VASP's values are single points). A negative first layer wets. This method missed our own mark against measurements. In r²SCAN+rVV10 the first layer's sign gave the observed growth in 29 of 35 pairs, and wrongly said 'wets' in 1 and 'does not wet' in 5, while guessing that metals alone are wetted gets 29. Most of the latter misses are cobalt's. Real growth needn't be in equilibrium, and no nitride or carbide was among those pairs. On twelve of their own faces, metals' layers, which should be zero, were within 0.04 eV of it (about 1% of their cohesive energies). The smallest cell can hold a layer that isn't stable. "], "members": [{"member": "Ag", "r²SCAN+rVV10": -0.13, "PBEsol": -0.1, "rev-vdW-DF2": -0.11, "RPBE": -0.12}, {"member": "Al", "r²SCAN+rVV10": -0.73, "PBEsol": -0.78, "rev-vdW-DF2": -0.7, "RPBE": -0.84}, {"member": "Co", "r²SCAN+rVV10": -0.68, "PBEsol": -0.85, "rev-vdW-DF2": -0.81, "RPBE": -0.78}, {"member": "Cu", "r²SCAN+rVV10": -0.53, "PBEsol": -0.51, "rev-vdW-DF2": -0.47, "RPBE": -0.49}, {"member": "Fe", "r²SCAN+rVV10": -0.83, "PBEsol": -0.9, "rev-vdW-DF2": -0.87, "RPBE": -0.9}, {"member": "Ir", "r²SCAN+rVV10": -0.73, "PBEsol": -0.83, "rev-vdW-DF2": -0.78, "RPBE": -0.77}, {"member": "Mo", "r²SCAN+rVV10": -1.17, "PBEsol": -1.22, "rev-vdW-DF2": -1.21, "RPBE": -1.25}, {"member": "Nb", "note": "Its own record lists doubts.", "r²SCAN+rVV10": -1.22, "PBEsol": -1.27, "rev-vdW-DF2": -1.29, "RPBE": -1.34}, {"member": "Ni", "note": "Its own record lists doubts.", "r²SCAN+rVV10": -0.74, "PBEsol": -0.86, "rev-vdW-DF2": -0.81, "RPBE": -0.8}, {"member": "Os", "r²SCAN+rVV10": -0.86, "PBEsol": -1.06, "rev-vdW-DF2": -0.99, "RPBE": -0.98}, {"member": "Pd", "note": "Its own record lists doubts.", "r²SCAN+rVV10": -0.49, "PBEsol": -0.48, "rev-vdW-DF2": -0.47, "RPBE": -0.45}, {"member": "Pt", "note": "Its own record lists doubts.", "r²SCAN+rVV10": -0.54, "PBEsol": -0.55, "rev-vdW-DF2": -0.52, "RPBE": -0.52}, {"member": "Re", "r²SCAN+rVV10": -1.1, "PBEsol": -1.24, "rev-vdW-DF2": -1.18, "RPBE": -1.23}, {"member": "Rh", "r²SCAN+rVV10": -0.68, "PBEsol": -0.75, "rev-vdW-DF2": -0.71, "RPBE": -0.68}, {"member": "Ru", "r²SCAN+rVV10": -0.74, "PBEsol": -0.9, "rev-vdW-DF2": -0.86, "RPBE": -0.83}, {"member": "Ta", "note": "Its own record lists doubts.", "r²SCAN+rVV10": -1.33, "PBEsol": -1.37, "rev-vdW-DF2": -1.36, "RPBE": -1.43}, {"member": "Ti", "r²SCAN+rVV10": -1.2, "PBEsol": -1.32, "rev-vdW-DF2": -1.35, "RPBE": -1.34}, {"member": "V", "note": "Its own record lists doubts.", "r²SCAN+rVV10": -0.97, "PBEsol": -1.26, "rev-vdW-DF2": -1.18, "RPBE": -1.15}, {"member": "W", "note": "Its own record lists doubts.", "r²SCAN+rVV10": -1.3, "PBEsol": -1.34, "rev-vdW-DF2": -1.3, "RPBE": -1.38}, {"member": "Zn", "r²SCAN+rVV10": -0.5, "PBEsol": -0.49, "rev-vdW-DF2": -0.42, "RPBE": -0.49}], "agreement": {"margin": 0.04, "PBEsol against r²SCAN+rVV10": {"on_each_member's_sign": {"agree": 20, "disagree": 0}, "on_each_pair's_order": {"agree": 162, "disagree": 1, "too_close_to_tell": 27}, "mean_difference": -0.0805, "mean_absolute_difference_as_percent_of_the_mean_size": 10.6, "mean_absolute_difference_in_changes_between_members_as_percent_of_their_mean_size": 25.5}, "rev-vdW-DF2 against r²SCAN+rVV10": {"on_each_member's_sign": {"agree": 20, "disagree": 0}, "on_each_pair's_order": {"agree": 163, "disagree": 2, "too_close_to_tell": 25}, "mean_difference": -0.046, "mean_absolute_difference_as_percent_of_the_mean_size": 8.4, "mean_absolute_difference_in_changes_between_members_as_percent_of_their_mean_size": 23.8}, "RPBE against r²SCAN+rVV10": {"on_each_member's_sign": {"agree": 20, "disagree": 0}, "on_each_pair's_order": {"agree": 169, "disagree": 0, "too_close_to_tell": 21}, "mean_difference": -0.065, "mean_absolute_difference_as_percent_of_the_mean_size": 9.4, "mean_absolute_difference_in_changes_between_members_as_percent_of_their_mean_size": 20.5}}}]}